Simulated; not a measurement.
{"material": "R-3 BiI₃(01-12) on I4mm BaSrTi₂O₆(110) [perovskite (100)]", "family": "junctions of semiconductors and insulators", "design": {"substrate": "BaSrTi2O6", "film": "BiI3", "fit": 1}, "method": "One abrupt interface between two stoichiometric slabs in vacuum, at 0 K, with the film strained to the substrate. Indices are on the axes of each space group's standard setting. Each crystal was relaxed beforehand in r²SCAN+rVV10 in VASP. The learned potential PET-MAD ranked its faces and endings, and with D3 chose the arrangement, and but for magnetic metals and some other magnets set the film's thinning and inner displacements and each slab's far face, which DFT holds as they are. r²SCAN+rVV10 in our DFT code (PAW, 480 eV, dipole correction) relaxed up to 6 Å on each side of the interface, and the same atoms of each slab alone, for up to three pairs of endings. The values are those of the pair with the highest work of separation less the cost of its two cuts, which is the potential's less what the bare slabs gain in DFT. Band edges are those of the unstrained bulk crystals in HSE06, plus any spin–orbit shift, lined up by the atoms' potentials in each slab's middle, and followed to the interface along any field there. The spin–orbit shifts of BiI₃ are HSE06's own, on that build. They're how far the whole zone's edges move, against the mean potential, when the coupling is turned on. The spin–orbit shifts of BaSrTi₂O₆ are from r²SCAN in VASP.", "check_against_measurements": {"summary": "The valence offsets were compared with published measurements on 103 pairs, whatever face was measured, and the conduction offsets on 40, many of them derived from measured gaps. They were 0.91 and 0.93 eV off (root mean square). Half of the valence offsets were within 0.38 eV, but 19 missed by over 1 eV, and the worst by 3.9 eV. Sorted afterwards, those with a face that is said to be made neutral by a partly filled plane, or with a warning of a field, did no better than predicting no change, and those with a gap of over 6 eV were about 1.2 eV off. The work and the dipole are unchecked. About a fifth of the library was added after this comparison: most of its magnets, ordered alloys and semimetals, every crystal of over 24 atoms, and those with Pr, Nd or a noble gas.", "properties": {"valence offset": {"bar": "missed, with a mean error in a change of 0.92 eV, against a bar of 0.35 and 1.76 for predicting no change", "least_change_taken_as_resolved": "0.95 eV"}, "conduction offset": {"bar": "missed, with a mean error in a change of 0.70 eV, against a bar of 0.35 and 1.42 for predicting no change", "least_change_taken_as_resolved": "0.95 eV"}}}, "known_limit": "Our DFT code often warns that a k-mesh, which is shifted off Γ, lacks the crystal's symmetry. For 107 bulk crystals with that warning, the HSE06 gaps were within 0.1 eV of VASP's. Its effect on the slabs is untested.", "warnings": ["BaSrTi₂O₆ is a small ordered cell, which stands for a crystal whose mixed atoms are usually disordered. Its gap and band edges may differ from a random one's by a few tenths of an eV.", "Nothing tests how far the two crystals would react in time, or whether this interface could be grown. Other faces, endings or oxygen contents can give very different values."], "caution": "Some of these results are doubtful; see the notes after them.", "substrate": {"formula": "BaSrTi2O6", "space_group": "I4mm", "lattice_lengths_A": [5.577, 5.577, 7.928], "face": "(110)", "cells_in_the_ending": 1, "outer_planes_before_relaxing": "Ti₂O₄, BaSrO₂ at 2.0 Å", "on_the_relaxed_bare_face": "each element's outermost atom lies at a depth of 0.0 Å for O, 0.1 Å for Ti, 1.8 Å for Sr and 1.9 Å for Ba", "hse06_gap_eV": 3.31, "r2scan_rvv10_gap_without_spin_orbit_coupling_eV": 2.23, "spin_orbit_coupling_included": true, "bare_ionisation_energy_eV": 7.3, "bare_electron_affinity_eV": 3.99}, "film": {"formula": "BiI3", "space_group": "R-3", "lattice_lengths_A": [7.559, 7.559, 20.903], "face": "(01-12)", "cells_in_the_ending": 1, "outer_planes_before_relaxing": "I₂, Bi at 0.9 Å, I₂ at 1.9 Å, Bi at 2.8 Å", "on_the_relaxed_bare_face": "each element's outermost atom lies at a depth of 0.0 Å for I and 1.1 Å for Bi", "note": "The lattice lengths are the unstrained crystal's, and the bare levels the strained film's.", "hse06_gap_eV": 1.8, "r2scan_rvv10_gap_without_spin_orbit_coupling_eV": 2.73, "spin_orbit_coupling_included": true, "bare_ionisation_energy_eV": 6.6, "bare_electron_affinity_eV": 4.8}, "fit": "1 cell of BiI₃(01-12) on 2 of BaSrTi₂O₆(110), with [2-1-10] along [1-10], in 62.5 Å² and 132 atoms; the film is strained by +4.3% and −3.6% in the plane and +0.0% along its normal", "values": {"valence_offset_eV": 1.75, "conduction_offset_eV": 0.24, "work_of_separation_J_per_m2": 0.62, "shortest_distance_across_A": 2.37, "interface_dipole_eV": 1.06, "alignment": "staggered (type II), with the lower conduction edge in BaSrTi₂O₆ and the higher valence edge in BiI₃"}, "standard_errors": {}, "definitions": {"valence_offset_eV": "The film's valence edge less the substrate's.", "conduction_offset_eV": "The film's conduction edge less the substrate's.", "work_of_separation_J_per_m2": "The energy to part the interface into two relaxed slabs, with the film still strained.", "shortest_distance_across_A": "The shortest distance between an atom of the substrate and one of the film.", "interface_dipole_eV": "How far joining raises the film's levels against the substrate's, from where a common vacuum level puts them."}, "search": ["the learned potential PET-MAD, with D3's dispersion, relaxed 64 placings of 4 pairs of endings, and has a work of separation of 0.63 J/m² for this one", "BaSrTi₂O₆ ends, before relaxing and in one cell of its face, in Ti₂O₄, BaSrO₂ at 2.0 Å", "BiI₃ ends, before relaxing and in one cell of its face, in I₂, Bi at 0.9 Å, I₂ at 1.9 Å, Bi at 2.8 Å", "BaSrTi₂O₆'s indices are on its ordered cell's axes, and its (110) is the (100) face of its parent perovskite"], "other_endings": ["in the same DFT with BaSrTi₂O₆ ending in BaSrO₂, Ti₂O₄ at 2.0 Å, which ranks 0.33 J/m² behind: valence offset −1.69 eV, conduction offset −3.19 eV, dipole +0.74 eV and work of separation 0.30 J/m², with a bare ionisation energy of 4.18 eV for BaSrTi₂O₆ and I–O nearest across (its joined cell's furthest atom, of Sr, moved 0.30 Å; less sure, for a field in a slab and next to no gap in the joined cell)", "in the same DFT with BaSrTi₂O₆ ending in BaSrO₂, Ti₂O₄ at 2.0 Å and BiI₃ ending in I, I at 1.9 Å, Bi at 2.8 Å (the cut goes through a plane of I₂, and leaves it partly filled, with I), which ranks 0.46 J/m² behind: valence offset −1.64 eV, conduction offset −3.15 eV, dipole +1.05 eV and work of separation 0.20 J/m², with a bare ionisation energy of 4.18 eV for BaSrTi₂O₆, a bare ionisation energy of 6.87 eV for BiI₃ and I–O nearest across (its joined cell's furthest atom, of I, moved 0.56 Å; less sure, for a field in a slab and next to no gap in the joined cell)"], "bonding": "shortest distance across 2.37 Å (Bi–O, the film's atom first); contacts within 1.17 times their covalent radii and 0.7 Å of both atoms' shortest: Bi–O 4.8 per nm² at 2.37–2.45 Å, I–Ti 6.4 per nm² at 2.79–3.20 Å", "structure": {"cell_A": [[5.563, 5.591, 0.0], [-5.62, 5.591, 0.0], [0.0, 0.0, 53.76]], "symbols": "Ba Sr O O O Ti Ti O O O Ba Sr O O O Ti Ti O O O Ba Sr O O O Ti Ti O O O Ba Sr O O O Ti Ti O O O Ba Sr O O O Ti Ti O O O Ba Sr O O O Ti Ti O O O Ba Sr O O O Ti Ti O O O Ba Sr O O O Ti Ti O O O Ba Sr O O O Ti Ti O O O Ba Sr O O O Ti Ti O O O I I Bi I I Bi I I I I Bi I I Bi I I I I Bi I I Bi I I I I Bi I I Bi I I", "substrate_atoms": 100, "positions_from_the_learned_potential_A": [[2.77, 2.82, 6.85], [-0.03, 5.6, 7.14], [-2.9, 5.63, 6.86], [-0.08, 8.46, 6.86], [1.34, 4.23, 8.8], [2.76, 5.6, 8.76], [-0.01, 2.8, 8.76], [4.12, 4.24, 8.79], [1.35, 1.45, 8.79], [-1.47, 7.03, 8.77], [-0.05, 5.61, 10.82], [2.78, 2.81, 10.81], [-0.11, 8.43, 10.79], [-2.87, 5.65, 10.79], [-1.49, 7.04, 12.74], [-0.01, 2.79, 12.75], [2.77, 5.59, 12.75], [1.33, 1.46, 12.75], [4.11, 4.25, 12.75], [1.32, 4.25, 12.75], [2.76, 2.82, 14.72], [-0.04, 5.6, 14.72], [-2.88, 5.64, 14.72], [-0.09, 8.44, 14.72], [1.32, 4.25, 16.69], [2.77, 5.59, 16.69], [-0.01, 2.79, 16.69], [4.11, 4.25, 16.69], [1.33, 1.46, 16.69], [-1.49, 7.04, 16.7], [-0.05, 5.62, 18.66], [2.77, 2.8, 18.66], [-0.1, 8.44, 18.66], [-2.87, 5.65, 18.66], [-1.47, 7.06, 20.62], [-0.02, 2.79, 20.6], [2.76, 5.57, 20.61], [1.32, 1.48, 20.64], [4.11, 4.26, 20.64], [1.33, 4.25, 20.63], [2.75, 2.82, 22.63], [-0.06, 5.61, 22.63], [-2.83, 5.67, 22.59], [-0.05, 8.39, 22.61], [1.2, 4.21, 24.6], [2.82, 5.73, 24.51], [0.05, 2.74, 24.48], [4.19, 4.23, 24.45], [1.29, 1.42, 24.42], [-1.31, 7.04, 24.65], [-2.82, 2.82, 6.85], [0.0, 0.01, 7.14], [2.69, 5.63, 6.86], [-0.05, 2.87, 6.86], [1.31, 9.82, 8.8], [-2.83, 5.6, 8.76], [-0.04, 8.4, 8.76], [-1.47, 4.24, 8.79], [1.32, 7.04, 8.79], [4.12, 7.03, 8.77], [-0.02, 0.02, 10.82], [-2.81, 2.81, 10.81], [-0.08, 2.84, 10.79], [2.72, 5.65, 10.79], [-1.46, 1.45, 12.74], [-0.04, 8.39, 12.75], [-2.82, 5.59, 12.75], [1.3, 7.05, 12.75], [-1.48, 4.25, 12.75], [1.29, 9.84, 12.75], [-2.83, 2.82, 14.72], [5.56, 5.6, 14.72], [2.71, 5.64, 14.72], [-0.06, 2.85, 14.72], [1.29, 9.84, 16.69], [-2.82, 5.59, 16.69], [-0.04, 8.39, 16.69], [-1.48, 4.25, 16.69], [1.3, 7.05, 16.69], [-1.46, 1.45, 16.7], [5.54, 5.62, 18.66], [2.75, 8.39, 18.66], [-0.07, 2.84, 18.66], [2.72, 5.65, 18.66], [-1.46, 1.45, 20.64], [-0.05, 8.36, 20.59], [-2.83, 5.57, 20.62], [1.31, 7.07, 20.62], [-1.49, 4.26, 20.62], [-4.27, 4.26, 20.65], [-2.84, 2.83, 22.62], [-0.03, 0.04, 22.57], [2.67, 5.61, 22.6], [-0.09, 2.88, 22.58], [-4.24, 4.24, 24.49], [-2.97, 5.52, 24.54], [-0.16, 8.54, 24.48], [-1.45, 4.39, 24.6], [1.33, 6.89, 24.66], [4.11, 6.99, 24.45], [2.3, 5.68, 46.91], [-1.35, 7.35, 46.8], [1.79, 2.78, 45.82], [-1.39, 3.66, 45.17], [-4.86, 5.55, 45.05], [3.53, 6.55, 44.2], [0.73, 7.41, 43.23], [2.64, 3.51, 43.14], [-2.89, 5.31, 41.37], [-0.92, 1.46, 41.36], [1.88, 8.02, 40.43], [-0.96, 8.87, 39.53], [1.17, 5.15, 39.52], [-1.68, 5.99, 38.62], [1.19, 1.37, 37.71], [-2.46, 3.11, 37.69], [3.14, 4.88, 35.83], [-0.51, 6.62, 35.81], [-3.28, 7.59, 34.88], [-0.49, 2.84, 33.98], [-3.99, 4.72, 33.97], [4.35, 5.56, 33.07], [1.59, 6.52, 32.16], [-2.06, 8.27, 32.14], [-1.85, 4.51, 30.66], [-0.06, 0.52, 30.34], [2.98, 7.62, 29.46], [0.32, 8.42, 27.66], [2.82, 5.07, 27.39], [-0.11, 5.68, 26.13], [-2.96, 5.98, 27.31], [-0.31, 2.73, 27.38]], "relaxed_positions_A": [[2.77, 2.82, 6.85], [-0.03, 5.6, 7.14], [-2.9, 5.63, 6.86], [-0.08, 8.46, 6.86], [1.34, 4.23, 8.8], [2.76, 5.6, 8.76], [-0.01, 2.8, 8.76], [4.12, 4.24, 8.79], [1.35, 1.45, 8.79], [-1.47, 7.03, 8.77], [-0.05, 5.61, 10.82], [2.78, 2.81, 10.81], [-0.11, 8.43, 10.79], [-2.87, 5.65, 10.79], [-1.49, 7.04, 12.74], [-0.01, 2.79, 12.75], [2.77, 5.59, 12.75], [1.33, 1.46, 12.75], [4.11, 4.25, 12.75], [1.32, 4.25, 12.75], [2.76, 2.82, 14.72], [-0.04, 5.6, 14.72], [-2.88, 5.64, 14.72], [-0.09, 8.44, 14.72], [1.32, 4.25, 16.69], [2.77, 5.59, 16.69], [-0.01, 2.79, 16.69], [4.11, 4.25, 16.69], [1.33, 1.46, 16.69], [-1.49, 7.04, 16.7], [-0.05, 5.62, 18.66], [2.77, 2.8, 18.66], [-0.1, 8.44, 18.66], [-2.87, 5.65, 18.66], [-1.47, 7.06, 20.62], [0.0, 2.8, 20.62], [2.78, 5.59, 20.63], [1.32, 1.47, 20.63], [4.11, 4.26, 20.64], [1.32, 4.24, 20.62], [2.76, 2.82, 22.63], [-0.06, 5.61, 22.64], [-2.83, 5.67, 22.59], [-0.05, 8.39, 22.62], [1.21, 4.21, 24.59], [2.81, 5.73, 24.53], [0.06, 2.74, 24.5], [4.19, 4.22, 24.45], [1.29, 1.43, 24.41], [-1.3, 7.03, 24.64], [-2.82, 2.82, 6.85], [0.0, 0.01, 7.14], [2.69, 5.63, 6.86], [-0.05, 2.87, 6.86], [1.31, 9.82, 8.8], [-2.83, 5.6, 8.76], [-0.04, 8.4, 8.76], [-1.47, 4.24, 8.79], [1.32, 7.04, 8.79], [4.12, 7.03, 8.77], [-0.02, 0.02, 10.82], [-2.81, 2.81, 10.81], [-0.08, 2.84, 10.79], [2.72, 5.65, 10.79], [-1.46, 1.45, 12.74], [-0.04, 8.39, 12.75], [-2.82, 5.59, 12.75], [1.3, 7.05, 12.75], [-1.48, 4.25, 12.75], [1.29, 9.84, 12.75], [-2.83, 2.82, 14.72], [5.56, 5.6, 14.72], [2.71, 5.64, 14.72], [-0.06, 2.85, 14.72], [1.29, 9.84, 16.69], [-2.82, 5.59, 16.69], [-0.04, 8.39, 16.69], [-1.48, 4.25, 16.69], [1.3, 7.05, 16.69], [-1.46, 1.45, 16.7], [5.54, 5.62, 18.66], [2.75, 8.39, 18.66], [-0.07, 2.84, 18.66], [2.72, 5.65, 18.66], [-1.46, 1.44, 20.63], [-0.05, 8.36, 20.61], [-2.84, 5.56, 20.64], [1.31, 7.06, 20.62], [-1.49, 4.25, 20.61], [-4.27, 4.26, 20.65], [-2.84, 2.83, 22.63], [-0.02, 0.04, 22.59], [2.67, 5.61, 22.6], [-0.1, 2.88, 22.58], [-4.24, 4.25, 24.47], [-2.96, 5.52, 24.55], [-0.16, 8.53, 24.5], [-1.46, 4.38, 24.59], [1.33, 6.89, 24.65], [4.1, 6.98, 24.45], [2.31, 5.7, 46.94], [-1.34, 7.37, 46.84], [1.8, 2.8, 45.85], [-1.38, 3.68, 45.21], [-4.85, 5.57, 45.09], [3.54, 6.56, 44.24], [0.74, 7.43, 43.27], [2.65, 3.53, 43.18], [-2.88, 5.33, 41.41], [-0.91, 1.48, 41.39], [1.89, 8.04, 40.47], [-0.95, 8.88, 39.57], [1.18, 5.17, 39.55], [-1.67, 6.01, 38.66], [1.2, 1.38, 37.74], [-2.46, 3.13, 37.72], [3.15, 4.9, 35.86], [-0.51, 6.64, 35.85], [-3.27, 7.61, 34.92], [-0.48, 2.86, 34.02], [-3.98, 4.74, 34.0], [4.36, 5.57, 33.11], [1.6, 6.54, 32.19], [-2.05, 8.29, 32.17], [-1.82, 4.47, 30.69], [-0.04, 0.52, 30.35], [2.99, 7.58, 29.5], [0.34, 8.43, 27.65], [2.85, 5.1, 27.38], [-0.12, 5.68, 26.19], [-2.98, 5.97, 27.3], [-0.33, 2.71, 27.37]], "largest_force_eV_per_A": 0.072}, "notes_on_the_results": {"warnings": ["The joined cell has rearranged, moving an atom of Bi in BiI₃ by 1.6 Å, and another search could end elsewhere.", "The comparison with measurements had no search of the whole zone, and took every spin–orbit shift from r²SCAN, so it doesn't test how the edges of BiI₃ are found here."]}, "run_times": ["structure search with the learned potential PET-MAD and D3 (132 atoms): 705 s on 16 vCPUs (AMD EPYC).", "r²SCAN+rVV10 potentials and edges of a bulk crystal in our DFT code, 2 runs (8 to 10 atoms): 7 to 10 s each on 16 vCPUs (AMD EPYC).", "HSE06 band edges of a bulk crystal in our DFT code, 2 runs (8 to 10 atoms): 11 to 22 s each on 16 vCPUs (AMD EPYC).", "r²SCAN+rVV10 relaxation of a slab in our DFT code, 7 runs (32 to 132 atoms): 24 to 560 s each on 16 vCPUs (AMD EPYC, Intel Xeon).", "r²SCAN+rVV10 single point of a slab in our DFT code, 7 runs (32 to 132 atoms): 40 to 616 s each on 16 vCPUs (AMD EPYC, Intel Xeon).", "HSE06 band edges of BaSrTi₂O₆, at listed points and over the zone, in our DFT code (10 atoms): 16 s on 16 vCPUs (AMD EPYC).", "HSE06 band edges of BiI₃, at listed points and over the zone, in our DFT code (8 atoms): 42 s on 16 vCPUs (AMD EPYC).", "HSE06 band edges of BiI₃ over the zone, without and with spin–orbit coupling, each started from r²SCAN, in our DFT code (8 atoms): 558 s on 16 vCPUs (Intel Xeon)."]}